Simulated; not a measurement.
{"property": "segregation of a dopant, solute or vacancy to a planar fault", "host": "GaAs", "host_structure": "zinc-blende", "fault": "intrinsic stacking fault on (1 1 1)", "guest": "Mg on a site of Ga, at a charge of −1", "series": ["Guests on sites of Ga at the intrinsic stacking fault on (1 1 1) in zinc-blende GaAs"], "definition": "A segregation energy is that of the cell with the guest at a site, less that with it at the reference, 12.7 Å from the fault's middle. A negative one means that the fault binds the guest. The cell has a uniform background of opposite charge, and no free carriers. The record is for this charge alone, which needn't be the stable one. The fault is polar: in r²SCAN an electron's potential energy steps by +0.002 eV across it, as the height rises towards the cation face. So a negative guest lies 0.002 eV higher anywhere above the fault, until free carriers screen the step. Its energies are shifted to count from the crystal on the other side, with the repeated cell's own field taken out. Every method takes r²SCAN's step, so they agree more than they otherwise would. ", "method": "r²SCAN in VASP 6.6.1, with plane waves and PAW, in a fixed periodic cell of 192 sites, in which the faults lie 26 Å apart and the guest 13.9 Å from its images. The learned potential PET-MAD, which knows no charge, relaxed 20 starts, with the guest or its neighbours pushed off each site. r²SCAN relaxed every atom, from each ideal site, shaken and without symmetry. It took the PAW files As, Ga and Mg, and our own optimiser moved the atoms. Any Bader charges are critic2's, on VASP's grid, and any moments are within the PAW spheres. The plane waves had a cutoff of 350 eV, with Gaussian smearing of 0.01 eV, and energies are taken to zero width. The k-mesh was 2×2×1, shifted off Γ. Each final structure was run with and without spin, unless it had closed shells and a gap of over 0.4 eV, and the lower state kept. HSE06 and PBEsol repeated the main sites as single points on r²SCAN's structures, at 350 and 350 eV. The structures were scaled by 1.002 for PBEsol, which brings the pure host to that functional's own volume. HSE06 began from r²SCAN's spin, at the one k-point (¼, ¼, ¼) and with a coarser grid for the orbitals, and its energies add r²SCAN's change from those to its own mesh and grid. There is no spin–orbit coupling, and no vibration or temperature. Neighbours are listed out to 3.00 Å, or to 1.22 times the nearest one's distance if that is more. The clean fault's and the perfect crystal's values are from smaller cells, with their own meshes and cutoffs. VASP's warning BRMIX is harmless where it comes from starting a charged cell with neutral atoms' densities.", "known_errors": "No segregation energy has been checked against a measurement. Wider or longer cells moved ten guests' energies by 0.003 eV (3%) on average, and at most by 0.019. A search with about three times the starts, and harder shakes, changed one of 32 cases drawn at random by over 0.01 eV: an interstitial H, by 0.08. None of those guests had a lone pair. Any checks and tests that are quoted were made in another program, our DFT code, on like cells. On 33 cases in semiconductors, the two programs' segregation energies differed on average by 0.005 eV (2%) in r²SCAN and 0.004 (2%) in HSE06, and at most by 0.04 of 1.5 eV.", "segregation_energy_on_the_site_nearest_the_fault's_middle_eV": {"r2SCAN": -0.042, "HSE06": -0.041, "PBEsol": -0.038}, "agreement": "The methods agree on the sign. They span 0.004, or 10% of their mean size.", "sites": [{"height_ang": 0.41, "segregation_energy_eV": {"r2SCAN": -0.042, "HSE06": -0.041, "PBEsol": -0.038}, "r2SCAN": {"without_the_guest": {"stacking": "hexagonal", "neighbours_ang": "3 As at 2.459, 1 As at 2.467"}, "neighbours_ang": "3 As at 2.545, 1 As at 2.554", "move_off_the_site_ang": 0.01, "bader_charge_e": 1.5, "gap_on_a_mesh_that_misses_the_band_edges_eV": 1.61}}, {"height_ang": -2.88, "segregation_energy_eV": {"r2SCAN": -0.027, "HSE06": -0.027, "PBEsol": -0.025}, "r2SCAN": {"without_the_guest": {"stacking": "hexagonal", "neighbours_ang": "3 As at 2.458, 1 As at 2.467"}, "neighbours_ang": "3 As at 2.537, 1 As at 2.544", "move_off_the_site_ang": 0.01, "bader_charge_e": 1.5, "gap_on_a_mesh_that_misses_the_band_edges_eV": 1.63}}, {"height_ang": 3.7, "segregation_energy_eV": {"r2SCAN": -0.013}, "r2SCAN": {"without_the_guest": {"stacking": "cubic", "neighbours_ang": "4 As at 2.457"}, "neighbours_ang": "3 As at 2.540, 1 As at 2.545", "move_off_the_site_ang": 0.02, "bader_charge_e": 1.5, "gap_on_a_mesh_that_misses_the_band_edges_eV": 1.62}}, {"height_ang": 10.25, "segregation_energy_eV": {"r2SCAN": 0.001}, "r2SCAN": {"without_the_guest": {"stacking": "cubic", "neighbours_ang": "4 As at 2.456"}, "neighbours_ang": "4 As at 2.536", "move_off_the_site_ang": 0.0, "bader_charge_e": 1.5, "gap_on_a_mesh_that_misses_the_band_edges_eV": 1.67}}, {"height_ang": -12.71, "role": "the reference", "stands_at_eV": 0.0, "r2SCAN": {"without_the_guest": {"stacking": "cubic", "neighbours_ang": "4 As at 2.456"}, "neighbours_ang": "3 As at 2.533, 1 As at 2.538", "move_off_the_site_ang": 0.0, "bader_charge_e": 1.5, "gap_on_a_mesh_that_misses_the_band_edges_eV": 1.68}}], "clean_fault_r2SCAN": {"energy_mJ_per_m2": 51.6, "expansion_along_the_normal_ang": 0.034, "volume_for_each_site_ang3": 22.84}, "perfect_crystal_r2SCAN": {"space_group": "F-43m (216)", "unstrained_cell_to_which_the_indices_refer": {"a_ang": 5.672, "b_ang": 5.672, "c_ang": 5.672, "alpha": 90.0, "beta": 90.0, "gamma": 90.0}, "bulk_modulus_at_fixed_shape_and_sites_GPa": 74, "unstrained_gap_on_its_own_denser_mesh_eV": 0.98}, "structures_r2SCAN": {"about": "The atoms are those nearest the guest, in Å from it, with z along the fault's normal.", "cell_ang": [[12.032, -6.947, 0.0], [0.0, 13.893, 0.0], [0.0, 0.0, 26.231]], "at_a_height_of_0.41_ang": ["Mg 0.000 0.000 0.000", "As 2.077 -1.200 -0.848", "As -2.078 -1.199 -0.848", "As -0.002 2.399 -0.849", "As -0.002 0.000 2.554", "Ga 1.981 3.502 -0.013", "Ga 4.023 -0.033 -0.013", "Ga 2.039 -3.470 -0.013", "Ga -1.986 3.501 -0.013", "Ga -2.043 -3.469 -0.013", "Ga -4.027 -0.034 -0.012", "Ga -2.033 -1.174 -3.275", "Ga -0.001 2.347 -3.277", "Ga 2.032 -1.173 -3.276", "Ga -0.001 2.296 3.322", "Ga 1.988 -1.149 3.323", "Ga -1.991 -1.149 3.323", "As -0.001 -0.001 -4.076"], "at_the_reference": ["Mg 0.000 0.000 0.000", "As 2.067 1.195 -0.847", "As -0.001 -2.388 -0.846", "As -2.068 1.194 -0.848", "As -0.001 0.000 2.538", "Ga 4.021 0.030 -0.023", "Ga -1.990 -1.149 3.299", "Ga 1.989 -1.148 3.300", "Ga 0.000 2.298 3.300", "Ga 2.036 3.469 -0.023", "Ga 1.985 -3.497 -0.023", "Ga -4.022 0.030 -0.023", "Ga -2.038 3.468 -0.023", "Ga -1.986 -3.498 -0.024", "Ga -0.001 -2.351 -3.265", "Ga 2.035 1.176 -3.266", "Ga -2.036 1.176 -3.267"]}, "run_times": ["r²SCAN relaxation of the perfect crystal, in VASP (2 atoms): 119 s on 16 vCPUs (AMD EPYC).", "r²SCAN relaxation of a fault, with single points of it and of the perfect crystal, in VASP, 2 runs (16 to 28 atoms): 490 to 1,175 s each on 32 vCPUs (AMD EPYC).", "a search of a guest's sites and forms on the learned potential PET-MAD (192 atoms): 56 s on 16 vCPUs (AMD EPYC).", "r²SCAN runs of the wide cell without a guest, in VASP, 2 runs (192 atoms): 521 to 1,644 s each on 32 vCPUs (AMD EPYC).", "r²SCAN relaxation and single point of a guest at one site, in VASP, 5 runs (192 atoms): 1,324 to 2,095 s each on 32 vCPUs (AMD EPYC).", "HSE06 single points on r²SCAN's structures, in VASP, 3 runs (192 atoms): 2,167 to 3,112 s each on 32 vCPUs (AMD EPYC).", "PBEsol search for the perfect crystal's volume, in VASP (2 atoms): 22 s on 16 vCPUs (Intel Xeon).", "PBEsol single points on r²SCAN's structures, in VASP, 3 runs (192 atoms): 162 to 338 s each on 32 vCPUs (AMD EPYC, Intel Xeon)."]}